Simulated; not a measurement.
{"film": "amorphous In–Ga oxide (In:Ga = 2:1)", "defect": "one F in place of an O", "series": "F atoms in place of O in amorphous In–Ga oxide (In:Ga = 2:1), from site to site", "method": "Plane-wave PAW DFT in our DFT code, at the one k-point (¼, ¼, ¼) and at the film's own fixed lattice. r²SCAN found the structures, with the middle of a smooth cutoff at 330 eV in the searches and then at 540 eV. HSE06, DD-PBE0 and HISS are single points at those structures, at 510 eV. DD-PBE0 has 1/ε∞ = 0.259 of exact exchange, by the film's calculated ε∞, and HISS is a double range-separated hybrid. An even number of electrons was relaxed without spin, and then tested for a lower magnetic state in r²SCAN, but not in the hybrids. \"HSE06, relaxed\" is no single point, but has each structure converged again in HSE06. At each charge DFT relaxed starting structures about the site. Where a first round of those gave a form of the wanted sort, with an even number of electrons, a learned potential proposed more. The lowest form of that sort was taken, which needn't be the lowest in the cell. Where hops were searched, it then settled, step by step, into any lower minimum that it reaches with its charge kept, either over less than 0.2 eV or, if that minimum is no hop away, by a way no higher than its lowest hop. The film wasn't annealed about it. At +1 it's the ion F⁻ at the chosen O's site, or within 2.5 Å of it. At −1, r²SCAN searched for a form that traps two further electrons on metals, of which one lies within 4.2 Å of that site or of the ion. Where there is none, or the level (+1/−1) lies over the conduction edge, it's a shallow donor as far as this search shows, and any such trap is at most metastable. Its starts had the ion at or beside its site, so that form and level are for an ion that has had no time to diffuse away. Parting into a neutral vacancy and a distant ion is often lower, and is estimated apart, where both were calculated. That adds the vacancy's formation energy to that of the added ion that is its cell's lowest in r²SCAN, with no interaction or barrier. Charge 0 wasn't searched, since all three traps of one electron that we tested gave it to the band in a larger cell. A hop moves the defect by over 1.5 Å, or changes which anions are bonded to each other. It keeps its charge all the way, and in r²SCAN has a barrier back of at least 0.15 eV. Ways on which the charge leaves for a band weren't aimed at, and don't count. A move of under 2.5 Å counts only if the ion both loses a metal and gains one. Changing places with an O was hardly searched. A hop may only cross the void that it's in, and leaving that can take several times as much, so the lowest doesn't show how mobile it is. Its hops were aimed at places between the film's atoms. Most leave its own site vacant, though an O may move in. Those by way of a second vacancy, which may be far lower, weren't searched. A hop's barrier is r²SCAN's highest saddle over the start, with no zero-point energy or correction for images. Where it has several, those within 0.1 eV of that one were tested too, and some lower ones, as where its prefactor is large. Its rate adds the waiting time over any of them that lengthens the wait by a quarter or more in some method. An untested one may still be the slowest. A rate is along that one way, and counts no time in any minimum but the start. A hop's end may fall further. A single hop may be undone, so these aren't the activation energies of diffusion. Climbing-image nudged elastic bands (NEBs) ran towards the likeliest neighbouring minima. A saddle was sought at each hump, and any that converged was relaxed down both sides, until saddles, or NEBs with no hump, joined the two ends, or a few rounds had run. The lowest hops found are given, with each sort of end in turn. Rates are from harmonic transition-state theory with quantum modes and no thermal expansion, times Skodje and Truhlar's tunnelling factor for a parabolic barrier. A prefactor is one saddle's rate divided by exp(−barrier/kT), so it includes the zero-point energy, which the barrier leaves out. Every method's rate has r²SCAN's prefactor, in which any other mode within 15 cm⁻¹ of zero counts as 15. The modes are the whole cell's, at the lower cutoff. Structures and charges are r²SCAN's. A way that was still unjoined after a few rounds of NEBs was dropped, unless those put it under every joined hop, in which case more were run. In, Ga and Zn count as bonded to O, F or N within 2.65, 2.35 and 2.5 Å, and to Cl within 0.35 more. Two anions are bonded within 2.1 Å, or 2.3 with Cl. A metal's count of O leaves out an added O₂. Its bond to O is broken or made if it passes that length by 0.15 Å on both sides.", "film's_making": "The film is modelled by 8 cubic, periodic and stoichiometric cells of 180 atoms, with no surface and no hydrogen of their own. A learned potential cooled each from a melt, at 10 K/ps from 1,900 to 700 K, at no pressure. r²SCAN relaxed the cells to zero pressure, though a cube keeps a shear stress of about 1 GPa, and aged them: it put a vacancy (neutral, and +2) or a proton at each O, or a hydride beside each metal atom, relaxed, undid that and relaxed again, and kept any form that was over 0.04 eV lower with no O–O or metal–metal bond. A wider search can still find lower ones. A sputtered or ALD film isn't made so, and its structure may differ.", "known_errors": "At 14 sites of seven such defects in two compositions, r²SCAN's search was repeated with about twice the starts and paths. Two, of F and Cl in an O's place, found lower starts and hadn't ended. Of the others' 14 lowest barriers, eight stayed within 0.05 eV, and six fell, by 3 to 23%, so a lower hop is often missed. Converged again in cells four times as large, in r²SCAN at the lower cutoff, 13 barriers moved by 0.06 eV (root mean square; 4% of their mean), and one of them by about 20%. Another, which moves 26 atoms, didn't converge there. At the same structures, 94 r²SCAN barriers, none of them O₂'s, differed in VASP by 0.05 eV (root mean square; 4% of their mean), and the oxide ion's by 9%. Against the RPA at the same structures, 131 barriers of F, Cl, N₂ and the oxide ion differed by 8% in r²SCAN, 4% in HSE06, 5% in DD-PBE0 and 14% in HISS (root mean squares, over their mean of 1.3 eV). These defects' prefactors weren't tested, and nor was the harmonic approximation.", "lab_check": "We know of no measured barrier or rate that is surely this defect's, so these values are unchecked.", "cell": {"atoms": "In48 Ga24 O108", "side_Å": 13.11, "film's_density_g/cm³": 6.44}, "site": "cell 8, site 99 (In2Ga2), an O that was chosen at random, apart from its cell's others", "charges": [{"charge": "+1", "start": {"it_is": "a fluoride ion", "its_anions": [{"atom": "F", "its_metals_(and_how_many_O_each_has)": "Ga at 1.92 Å (3 O), In at 2.29 Å (5 O), In at 2.33 Å (5 O)", "Bader_charge_e": -0.8}]}, "search": "18 relaxations at neighbouring places, 17 NEBs and 11 saddles, some of which may be the same", "hops": [{"hop": "F moves to another place", "its_move_Å": 3.81, "its_metals": {"kept": "none", "lost": "In2Ga", "gained": "In4"}, "from_its_site_at_the_start_and_the_end_Å": [0.2, 3.6], "an_O_ends_within_1_Å_of_where_it_was": false, "saddles_on_the_way": 1, "film's_change": {"furthest_move": "F by 3.81 Å", "move_over_0.5_Å": "1 F, 1 Ga and 2 O", "bonds_broken": "1 In–O", "bonds_made": "3 Ga–O"}, "saddle": {"its_unstable_mode_moves_most": "F", "its_anions": [{"atom": "F", "its_metals_(and_how_many_O_each_has)": "In at 2.21 Å (5 O), In at 2.32 Å (5 O), In at 2.62 Å (6 O)", "Bader_charge_e": -0.82}], "atoms_within_3.5_Å_of_the_moving_F_xyz": "F 0.00 0.00 0.00; In -2.16 -0.44 -0.02; In 0.60 0.70 2.13; O 2.00 1.28 0.63; O -1.52 0.47 1.92; O -1.21 -1.76 -1.33; In 0.21 -0.44 -2.58; O 1.77 -1.50 -1.29; In 0.30 -2.78 -0.40; Ga 2.81 0.02 -0.79; O 1.98 1.18 -2.01; O -2.72 1.66 0.04; O -1.61 0.62 -2.73; In 1.58 2.89 -0.63", "imaginary_wavenumber_cm⁻¹": 142}, "end": {"it_is": "a fluoride ion", "its_anions": [{"atom": "F", "its_metals_(and_how_many_O_each_has)": "In at 2.22 Å (6 O), In at 2.40 Å (5 O), In at 2.41 Å (6 O), In at 2.53 Å (5 O)", "Bader_charge_e": -0.82}]}, "end_over_the_start_eV": {"r²SCAN": 1.77, "HSE06": 1.8, "DD-PBE0": 1.8, "HISS": 1.89, "HSE06, relaxed": 1.79}, "barrier_eV": {"r²SCAN": 2.61, "HSE06": 2.63, "DD-PBE0": 2.64, "HISS": 2.77, "HSE06, relaxed": 2.62}, "barrier's_range_across_methods": {"eV": 0.16, "percent_of_their_mean": 6}, "zero-point_change_eV": 0.01, "rates": {"100 °C": {"prefactor_THz": 0.84, "log10_of_the_rate_per_second": {"r²SCAN": -23.4, "HSE06": -23.6, "DD-PBE0": -23.8, "HISS": -25.5, "HSE06, relaxed": -23.5}, "range_in_decades": 2.1}, "250 °C": {"prefactor_THz": 0.91, "log10_of_the_rate_per_second": {"r²SCAN": -13.2, "HSE06": -13.4, "DD-PBE0": -13.5, "HISS": -14.7, "HSE06, relaxed": -13.3}, "range_in_decades": 1.5}, "400 °C": {"prefactor_THz": 0.95, "log10_of_the_rate_per_second": {"r²SCAN": -7.6, "HSE06": -7.7, "DD-PBE0": -7.8, "HISS": -8.8, "HSE06, relaxed": -7.7}, "range_in_decades": 1.2}}}], "barriers_of_the_other_hops_that_were_found,_in_r²SCAN_at_the_lower_cutoff_eV": [2.93], "notes": ["r²SCAN's search also met a minimum 0.90 eV under the start, with the defect 3.6 Å away and 3 of the atoms moved by over 0.5 Å."]}], "note_on_the_runs": "A run of rough relaxations has up to four, with the time of all and the steps of the longest.", "run_times": ["rough r²SCAN relaxations of a search, in our DFT code, 5 runs (180 atoms): 687 to 1,079 s each on 4 vCPUs (AMD EPYC).", "rough r²SCAN bands, with their saddles and descents, in our DFT code, 17 runs (180 atoms): 223 to 4,722 s each on 4 vCPUs (AMD EPYC, AMD EPYC 9755, Intel Xeon).", "r²SCAN saddle search and single point, in our DFT code (180 atoms): 332 s on 8 vCPUs (AMD EPYC 9755).", "single points in HSE06, DD-PBE0, HISS, with the search for lower states, in our DFT code, 2 runs (180 atoms): 39 to 41 s each on one H100.", "HSE06 saddle search and single point, in our DFT code (180 atoms): 32 s on one H100.", "r²SCAN relaxation and single point, in our DFT code (180 atoms): 250 s on 8 vCPUs (AMD EPYC).", "HSE06 relaxation and single point, in our DFT code (180 atoms): 46 s on one H100.", "the whole cell's rough r²SCAN force constants, by finite differences, in our DFT code, 2 runs (180 atoms): 226 to 228 s each on one H100."]}